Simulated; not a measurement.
{"property": "nucleation of a metal on a surface: a small cluster, flat against heaped", "metal": "Sb", "atoms": 6, "substrate": "monolayer 1T-HfS₂", "series": ["Sb clusters on monolayer 1T-HfS₂, by the number of atoms", "Clusters of 6 atoms on monolayer 1T-HfS₂, by the metal", "Clusters of 6 Sb atoms, by the substrate"], "slab": "It's one free-standing layer. Its cell has 48 atoms.", "method": "Plane-wave PAW DFT, with a dipole correction, a 2×2 k-mesh and 0.03 eV of Gaussian smearing, from which the energies are extrapolated to none. r²SCAN+rVV10 (cutoff 450 eV) chose the structures. PBEsol (420 eV) and rev-vdW-DF2 (420 eV) relaxed those again wherever they give a value, with no wider search. Each of these has its own lattice constant. HSE06+D3(BJ) (420 eV) gives single points on r²SCAN+rVV10's structures. In the DFT code each final energy had a search for lower electronic states with collinear spins, which doesn't try every magnetic order. There is no spin–orbit, zero-point or thermal term, and no vibrations were calculated. The free atom is in each method's lowest state, which needn't be the real atom's.", "search": "The learned potentials PET-MAD-S v1.6.0 and PET-OMat-S v1.0.0 (with D3) and a third one relaxed 506 random, grown and altered starts, and any that split or came within 4.3 Å of its periodic image was dropped. r²SCAN+rVV10 at 450 eV on a 1×1 k-mesh shifted off Γ began to relax 18 of their low structures, and went on with 6, of which 4 had the full settings. A potential also chose some of the relaxations' steps, but every structure here ends on DFT's own forces (at most 0.06 eV/Å, or 0.08 in the other relaxed methods). In PBEsol the lone adatom is a lower one, at another site or spin than the one that is printed, from a separate search for its diffusion in the same cell. The clusters had no such search, so that is left out of the agreement on the binding's sign.", "definitions": "A cluster is heaped if an atom sits on top of others, or stands over 1.2 Å above one and clearly further from the slab, so an upright one counts. Any other is called flat, and can be tilted, puckered or even three-dimensional. Either may be a saddle. One under which a bond of the slab has parted counts apart, as reacted. Reactions, alloying and defects weren't searched for. But for their difference, the energies are of the lower of flat and heaped, and a positive binding is a gain.", "known_errors": "This method missed our own marks against measurements. In r²SCAN+rVV10, dimers' binding on metals had a median error of 47% (0.09 eV; always guessing the measured median gives 34%), too strong in 6 of 14, with the right sign in 10 of 11 changes over 0.1 eV. Lone atoms' binding, nearly all on metals, had a median error of 26% (0.53 eV; always guessing the measured median gives 15%), too strong in 21 of 26, with the right sign in 48 of 62 changes over 0.1 eV. Whether the flat cluster of six is the lower gave the observed wetting in 50 of 59 pairs, and wrongly said 'wets' in 9 and 'does not wet' in 0, while guessing that metals alone are wetted gets 50. No nitride, silica or passivated face was among these. A search of twice the effort from another seed, on 25 random pairs of this sort, ended over 0.1 eV lower for 8 of 129 structures and as much higher for 1 (by at most 1.2 eV, or 11% of that one's binding against free atoms). It found 6 forms that the first hadn't, and missed 3. With a denser mesh (and a metal one layer thicker) or a wider sheet, the binding per atom of 12 clusters of four against free atoms moved by at most 0.09 eV (2%). Heaped less flat moved by at most 0.11 eV (10% of its mean size), but for one case whose new search missed the lowest heap, by 2.0 eV.", "doubts": ["Some of these results are doubtful; see the notes after them."], "note": "Its flat form's atoms differ in height by 0.9 Å, so that form isn't a level layer.", "energies_eV": {"heaped less flat, for the whole cluster (positive if flat is lower)": {"r²SCAN+rVV10": -1.9, "PBEsol": -1.44, "rev-vdW-DF2": -1.4, "HSE06+D3(BJ)": -1.94}, "binding per atom, against lone adatoms": {"r²SCAN+rVV10": 1.87, "PBEsol": 1.64, "rev-vdW-DF2": 1.73, "HSE06+D3(BJ)": 1.77}, "binding of the last atom, against a lone adatom": {"r²SCAN+rVV10": 1.97, "PBEsol": 1.51, "rev-vdW-DF2": 1.65}, "binding per atom, against free atoms": {"r²SCAN+rVV10": 2.35, "PBEsol": 2.65, "rev-vdW-DF2": 2.52, "HSE06+D3(BJ)": 2.51}, "binding against two clusters, of 4 and 2 atoms": {"r²SCAN+rVV10": 1.35, "PBEsol": 1.4, "rev-vdW-DF2": 1.16, "HSE06+D3(BJ)": 1.51}, "binding against two clusters, of 3 and 3 atoms": {"r²SCAN+rVV10": 1.77, "PBEsol": 1.26, "rev-vdW-DF2": 1.19}}, "agreement_on_the_sign": {"heaped less flat, for the whole cluster (positive if flat is lower)": "all 4 methods agree", "binding per atom, against lone adatoms": "all 3 methods agree"}, "structures_in_r²SCAN+rVV10": {"surface_cell_ang": [[14.53, 0.0], [7.27, 12.59]], "flat": {"shape": "three-dimensional", "raised_atoms": 0, "distances_between_neighbours_ang": [2.7, 2.7, 2.78, 2.78, 2.79, 2.79, 3.56, 3.62], "each_atom's_nearest_in_the_slab_ang": ["S 3.97", "S 3.73", "S 3.73", "S 3.97", "S 2.66", "S 2.66"], "heights_over_the_clean_slab's_highest_atom_but_H_ang": [3.47, 3.4, 3.41, 3.48, 2.57, 2.57], "largest_move_of_a_slab_atom_but_H_ang": 0.1, "bader_charge_e": 0.77, "atoms'_Hirshfeld_moments_muB": [-0.2, -0.2, -0.2, -0.2, 0.0, 0.0], "moment_of_the_cell_muB": -0.7, "work_function_eV": 4.51, "binding_within_the_cluster_lifted_off_and_frozen_eV": 10.61, "binding_of_that_frozen_cluster_to_the_slab_eV": 1.57, "distance_to_its_periodic_image_ang": 6.4, "atoms_from_its_middle_ang": ["Sb -1.78 1.33 0.32", "Sb -1.81 -1.37 0.25", "Sb 1.81 -1.37 0.26", "Sb 1.78 1.33 0.33", "Sb 4.07 0.04 -0.58", "Sb -4.07 0.04 -0.58"], "nearest_slab_atoms_ang": ["S -3.65 0.13 -3.20", "S 3.64 0.13 -3.20"]}, "heaped": {"shape": "three-dimensional", "raised_atoms": 2, "distances_between_neighbours_ang": [2.85, 2.86, 2.86, 2.86, 2.87, 2.87, 2.88, 2.9, 2.9], "each_atom's_nearest_in_the_slab_ang": ["S 3.62", "S 3.60", "S 6.00", "S 6.02", "S 3.61", "S 3.64"], "heights_over_the_clean_slab's_highest_atom_but_H_ang": [3.27, 3.26, 5.74, 5.75, 3.25, 3.28], "largest_move_of_a_slab_atom_but_H_ang": 0.07, "bader_charge_e": 0.17, "atoms'_Hirshfeld_moments_muB": [0.0, 0.0, 0.0, 0.0, 0.0, 0.0], "moment_of_the_cell_muB": 0.0, "highest_filled_and_lowest_empty_level_on_the_mesh_from_the_vacuum_eV": [-5.4, -4.94], "binding_within_the_cluster_lifted_off_and_frozen_eV": 13.29, "binding_of_that_frozen_cluster_to_the_slab_eV": 0.79, "distance_to_its_periodic_image_ang": 10.6, "atoms_from_its_middle_ang": ["Sb 1.97 0.52 -0.82", "Sb -1.96 -0.53 -0.83", "Sb -1.26 0.72 1.65", "Sb 1.25 -0.70 1.66", "Sb -0.55 1.95 -0.84", "Sb 0.56 -1.96 -0.81"], "nearest_slab_atoms_ang": ["S -0.91 -1.57 -4.12", "S 0.89 1.55 -4.12", "S -2.71 1.55 -4.11", "S 2.72 -1.59 -4.10"]}}, "states_in_HSE06+D3(BJ)": {"flat": {"moment_of_the_cell_muB": 0.5, "work_function_eV": 4.4}, "heaped": {"moment_of_the_cell_muB": 0.0, "highest_filled_and_lowest_empty_level_on_the_mesh_from_the_vacuum_eV": [-5.58, -4.83]}, "clean slab": {"band_edges_from_the_vacuum_on_a_3x3_mesh_through_Gamma_eV": [-7.02, -4.89]}, "D3's_part_of_heaped_less_flat_which_can_jump_with_coordination_eV": 0.49}, "lone_adatom": {"binding_against_the_free_atom_eV": {"r²SCAN+rVV10": 0.48, "PBEsol": 1.01, "rev-vdW-DF2": 0.78, "HSE06+D3(BJ)": 0.74}, "in_r²SCAN+rVV10": {"each_atom's_nearest_in_the_slab_ang": ["S 2.43"], "heights_over_the_clean_slab's_highest_atom_but_H_ang": [1.93], "largest_move_of_a_slab_atom_but_H_ang": 0.46, "bader_charge_e": 0.35, "atoms'_Hirshfeld_moments_muB": [0.8], "moment_of_the_cell_muB": 1.0, "highest_filled_and_lowest_empty_level_on_the_mesh_from_the_vacuum_eV": [-5.53, -4.81]}}, "free_atom's_unpaired_electrons": {"r²SCAN+rVV10": 3.0, "PBEsol": 3.0, "rev-vdW-DF2": 3.0, "HSE06+D3(BJ)": 3.0}, "clean_slab_in_r²SCAN+rVV10": {"band_edges_from_the_vacuum_on_a_3x3_mesh_through_Gamma_eV": [-6.71, -5.08]}, "other_runs": "Those of the lone adatom, the clean slab and the other references are in this pair's record of two atoms, and each smaller cluster's in its own.", "notes_on_the_results": {"doubts": ["The program questioned the state or energy of the flat cluster in HSE06+D3(BJ) (excitonic_instability)."]}, "run_times": ["relaxations with a learned potential, and not DFT, 5 runs (54 atoms): 1 to 19 s each on one shared H100.", "search for a cluster's structures on the learned potential PET-MAD-S v1.6.0 (54 atoms): 331 s on 8 vCPUs (AMD EPYC).", "search for a cluster's structures on the learned potential PET-OMat-S v1.0.0 (54 atoms): 267 s on 8 vCPUs (AMD EPYC).", "r²SCAN+rVV10 points of a first look at a cluster, in the DFT code, 10 runs (54 atoms): 11 to 24 s each on one H100.", "r²SCAN+rVV10 points of a first look at a cluster (first steps chosen on PET-MAD-S v1.6.0, corrected to them), in the DFT code, 6 runs (54 atoms): 18 to 25 s each on one H100.", "r²SCAN+rVV10 points of a first look at a cluster (first steps chosen on PET-OMat-S v1.0.0, corrected to them), in the DFT code, 2 runs (54 atoms): 17 s each on one H100.", "r²SCAN+rVV10 points that relax a cluster, in the DFT code (54 atoms): 16 s on one H100.", "r²SCAN+rVV10 points that relax a cluster (first steps chosen on PET-MAD-S v1.6.0, corrected to them), in the DFT code, 2 runs (54 atoms): 27 to 43 s each on one H100.", "r²SCAN+rVV10 points that relax a cluster, with the search for lower states (first steps chosen on PET-OMat-S v1.0.0, corrected to them), in the DFT code (54 atoms): 39 s on one H100.", "r²SCAN+rVV10 points that relax a cluster, with the search for lower states (first steps chosen on PET-MAD-S v1.6.0, corrected to them), in the DFT code, 2 runs (54 atoms): 29 to 59 s each on one H100.", "r²SCAN+rVV10 points that relax a cluster, with the search for lower states, in the DFT code (54 atoms): 22 s on one H100.", "PBEsol points that relax a cluster, with the search for lower states (first steps chosen on PET-OMat-S v1.0.0, corrected to them), in the DFT code (54 atoms): 35 s on one H100.", "rev-vdW-DF2 points that relax a cluster, with the search for lower states (first steps chosen on PET-OMat-S v1.0.0, corrected to them), in the DFT code (54 atoms): 36 s on one H100.", "HSE06+D3(BJ) single point of a cluster on its slab, with the search for lower states, in the DFT code, 2 runs (54 atoms): 45 to 105 s each on one H100.", "r²SCAN+rVV10 single points of a cluster lifted off its slab, with the search for lower states, in the DFT code, 2 runs (6 atoms): 14 to 16 s each on one H100.", "PBEsol points that relax a cluster, with the search for lower states (first steps chosen on PET-MAD-S v1.6.0, corrected to them), in the DFT code (54 atoms): 23 s on one H100.", "rev-vdW-DF2 points that relax a cluster, with the search for lower states (first steps chosen on PET-MAD-S v1.6.0, corrected to them), in the DFT code (54 atoms): 23 s on one H100."]}